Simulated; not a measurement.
{"material": "Cmcm Sr₃Sn₂O₇(100) on R-3m RbHoO₂(0001)", "family": "junctions of semiconductors and insulators", "design": {"substrate": "RbHoO2", "film": "Sr3Sn2O7", "fit": 1}, "method": "One abrupt interface between two stoichiometric slabs in vacuum, at 0 K, with the film strained to the substrate. Indices are on the axes of each space group's standard setting. Each crystal was relaxed beforehand in r²SCAN+rVV10 in VASP. The learned potential PET-MAD ranked its faces and endings, and with D3 chose the arrangement, and but for magnetic metals and some other magnets set the film's thinning and inner displacements and each slab's far face, which DFT holds as they are. r²SCAN+rVV10 in our DFT code (PAW, 480 eV, dipole correction) relaxed up to 6 Å on each side of the interface, and the same atoms of each slab alone, for up to three pairs of endings. The values are those of the pair with the highest work of separation less the cost of its two cuts, which is the potential's less what the bare slabs gain in DFT. Band edges are those of the unstrained bulk crystals in HSE06, plus any spin–orbit shift from r²SCAN in VASP, lined up by the atoms' potentials in each slab's middle, and followed to the interface along any field there.", "check_against_measurements": {"summary": "The valence offsets were compared with published measurements on 103 pairs, whatever face was measured, and the conduction offsets on 40, many of them derived from measured gaps. They were 0.91 and 0.93 eV off (root mean square). Half of the valence offsets were within 0.38 eV, but 19 missed by over 1 eV, and the worst by 3.9 eV. Sorted afterwards, those with a face that is said to be made neutral by a partly filled plane, or with a warning of a field, did no better than predicting no change, and those with a gap of over 6 eV were about 1.2 eV off. The work and the dipole are unchecked. About a fifth of the library was added after this comparison: most of its magnets, ordered alloys and semimetals, every crystal of over 24 atoms, and those with Pr, Nd or a noble gas.", "properties": {"valence offset": {"bar": "missed, with a mean error in a change of 0.92 eV, against a bar of 0.35 and 1.76 for predicting no change", "least_change_taken_as_resolved": "0.95 eV"}, "conduction offset": {"bar": "missed, with a mean error in a change of 0.70 eV, against a bar of 0.35 and 1.42 for predicting no change", "least_change_taken_as_resolved": "0.95 eV"}}}, "known_limit": "Where our DFT code holds a lanthanide's 4f shell in the core, it uses pslibrary's PAW files with an added f projector. That projector was set by agreement with VASP, so a repeat in VASP isn't wholly independent. Our DFT code often warns that a k-mesh, which is shifted off Γ, lacks the crystal's symmetry. For 107 bulk crystals with that warning, the HSE06 gaps were within 0.1 eV of VASP's. Its effect on the slabs is untested.", "warnings": ["The 4f electrons of Ho are held in the core, as for a trivalent atom, by pslibrary's PAW files with an added f projector that was set by agreement with VASP.", "Nothing tests how far the two crystals would react in time, or whether this interface could be grown. Other faces, endings or oxygen contents can give very different values."], "caution": "Some of these results are doubtful; see the notes after them.", "substrate": {"formula": "RbHoO2", "space_group": "R-3m", "lattice_lengths_A": [3.446, 3.446, 19.424], "face": "(0001)", "cells_in_the_ending": 2, "outer_planes_before_relaxing": "Rb, O₂ at 2.1 Å", "on_the_relaxed_bare_face": "each element's outermost atom lies at a depth of 0.0 Å for Rb, 1.8 Å for O and 2.9 Å for Ho", "hse06_gap_eV": 5.06, "r2scan_rvv10_gap_without_spin_orbit_coupling_eV": 4.07, "spin_orbit_coupling_included": true, "bare_ionisation_energy_eV": 2.21, "bare_electron_affinity_eV": -2.85}, "film": {"formula": "Sr3Sn2O7", "space_group": "Cmcm", "lattice_lengths_A": [20.533, 5.791, 5.709], "face": "(100)", "cells_in_the_ending": 1, "outer_planes_before_relaxing": "Sr₂O₂, Sn₂O₂ at 1.9 Å, O₂ at 2.3 Å", "on_the_relaxed_bare_face": "each element's outermost atom lies at a depth of 0.0 Å for O, 0.2 Å for Sr and 2.0 Å for Sn", "note": "The lattice lengths are the unstrained crystal's, and the bare levels the strained film's.", "hse06_gap_eV": 4.13, "r2scan_rvv10_gap_without_spin_orbit_coupling_eV": 3.16, "spin_orbit_coupling_included": true, "bare_ionisation_energy_eV": 5.46, "bare_electron_affinity_eV": 1.33}, "fit": "3 cells of Sr₃Sn₂O₇(100) on 10 of RbHoO₂(0001), with [010] along [1-100], in 102.8 Å² and 264 atoms; the film is strained by +3.0% and +0.6% in the plane and −1.2% along its normal", "values": {"valence_offset_eV": -3.16, "conduction_offset_eV": -4.1, "work_of_separation_J_per_m2": 0.22, "shortest_distance_across_A": 3.07, "interface_dipole_eV": 0.08, "alignment": "staggered (type II), with the lower conduction edge in Sr₃Sn₂O₇ and the higher valence edge in RbHoO₂"}, "standard_errors": {}, "definitions": {"valence_offset_eV": "The film's valence edge less the substrate's.", "conduction_offset_eV": "The film's conduction edge less the substrate's.", "work_of_separation_J_per_m2": "The energy to part the interface into two relaxed slabs, with the film still strained.", "shortest_distance_across_A": "The shortest distance between an atom of the substrate and one of the film.", "interface_dipole_eV": "How far joining raises the film's levels against the substrate's, from where a common vacuum level puts them."}, "search": ["the learned potential PET-MAD, with D3's dispersion, relaxed 32 placings, and has a work of separation of 0.37 J/m² for this one", "RbHoO₂(0001) is made neutral by a partly filled outer plane, and ends, before relaxing and in 2 cells of its face, in Rb, O₂ at 2.1 Å", "Sr₃Sn₂O₇ ends, before relaxing and in one cell of its face, in Sr₂O₂, Sn₂O₂ at 1.9 Å, O₂ at 2.3 Å", "the potential has no spin, and was given Y in place of Ho"], "other_endings": [], "bonding": "shortest distance across 3.07 Å (O–Rb, the film's atom first); contacts within 1.17 times their covalent radii and 0.7 Å of both atoms' shortest: O–Rb 4.9 per nm² at 3.07–3.29 Å, Sr–Rb 6.8 per nm² at 3.52–3.92 Å", "structure": {"cell_A": [[-5.168, -2.984, 0.0], [8.614, -14.92, 0.0], [0.0, 0.0, 53.76]], "symbols": "Rb O O Ho Ho O O Rb Rb O O Ho Ho O O Rb Rb O O Ho Ho O O Rb Rb O O Ho Ho O O Rb Rb O O Ho Ho O O Rb Rb O O Ho Ho O O Rb Rb O O Ho Ho O O Rb Rb O O Ho Ho O O Rb Rb O O Ho Ho O O Rb Rb O O Ho Ho O O Rb Rb O O Ho Ho O O Rb Rb O O Ho Ho O O Rb Rb O O Ho Ho O O Rb Rb O O Ho Ho O O Rb Rb O O Ho Ho O O Rb O O Sr Sr O O Sn Sn O O Sr Sr O O O O Sn Sn O O Sr Sr O O O O Sr Sr O O Sn Sn O O Sr Sr O O O O Sn Sn O O Sr Sr O O O O Sr Sr O O Sn Sn O O Sr Sr O O O O Sn Sn O O Sr Sr O O O O Sr Sr O O Sn Sn O O Sr Sr O O O O Sn Sn O O Sr Sr O O O O Sr Sr O O Sn Sn O O Sr Sr O O O O Sn Sn O O Sr Sr O O O O Sr Sr O O Sn Sn O O Sr Sr O O O O Sn Sn O O Sr Sr O O", "substrate_atoms": 120, "positions_from_the_learned_potential_A": [[3.32, -12.01, 6.89], [1.76, -12.9, 8.83], [5.1, -12.97, 8.72], [5.17, -10.94, 9.83], [3.43, -13.93, 9.97], [3.47, -11.92, 11.1], [6.85, -11.96, 11.05], [5.17, -12.93, 13.15], [1.72, -12.93, 13.15], [3.45, -13.92, 15.25], [5.17, -10.94, 15.25], [1.72, -14.92, 16.39], [3.45, -11.94, 16.39], [5.17, -12.93, 17.52], [1.72, -12.93, 17.52], [5.17, -10.94, 19.62], [3.45, -13.92, 19.62], [3.43, -11.95, 21.62], [1.76, -14.9, 21.66], [1.72, -12.93, 22.92], [5.18, -12.93, 22.78], [5.14, -10.96, 23.88], [3.5, -13.88, 23.99], [3.73, -11.78, 25.88], [1.59, -9.03, 6.89], [0.04, -9.92, 8.83], [3.38, -9.98, 8.72], [3.45, -7.95, 9.83], [1.71, -10.95, 9.97], [1.74, -8.94, 11.1], [5.13, -8.97, 11.05], [3.45, -9.95, 13.15], [-0.0, -9.95, 13.15], [1.72, -10.94, 15.25], [3.45, -7.96, 15.25], [-0.0, -11.94, 16.39], [1.72, -8.95, 16.39], [3.45, -9.95, 17.52], [-0.0, -9.95, 17.52], [3.45, -7.96, 19.62], [1.72, -10.94, 19.62], [1.7, -8.96, 21.62], [0.03, -11.91, 21.67], [-0.02, -9.96, 22.92], [3.45, -9.94, 22.77], [3.4, -7.99, 23.92], [1.79, -10.9, 24.0], [1.71, -8.97, 25.9], [-0.13, -6.04, 6.89], [-1.68, -6.94, 8.83], [1.66, -7.0, 8.72], [1.73, -4.97, 9.83], [-0.02, -7.96, 9.97], [0.02, -5.95, 11.1], [3.41, -5.99, 11.05], [1.72, -6.96, 13.15], [-1.72, -6.96, 13.15], [-0.0, -7.96, 15.25], [1.72, -4.97, 15.25], [-1.72, -8.95, 16.39], [-0.0, -5.97, 16.39], [1.72, -6.96, 17.52], [-1.72, -6.96, 17.52], [1.72, -4.97, 19.62], [-0.0, -7.96, 19.62], [-0.02, -5.99, 21.62], [-1.7, -8.94, 21.68], [-1.74, -6.97, 22.92], [1.73, -6.96, 22.8], [1.67, -4.99, 23.91], [0.05, -7.93, 24.01], [0.06, -5.93, 25.89], [-1.85, -3.06, 6.89], [-3.41, -3.95, 8.83], [-0.07, -4.01, 8.72], [0.0, -1.98, 9.83], [-1.74, -4.98, 9.97], [-1.7, -2.97, 11.1], [1.68, -3.0, 11.05], [-0.0, -3.98, 13.15], [-3.45, -3.98, 13.15], [-1.72, -4.97, 15.25], [-0.0, -1.99, 15.25], [-3.45, -5.97, 16.39], [-1.72, -2.98, 16.39], [-0.0, -3.98, 17.52], [-3.45, -3.98, 17.52], [-0.0, -1.99, 19.62], [-1.72, -4.97, 19.62], [-1.74, -2.99, 21.62], [-3.41, -5.95, 21.67], [-3.45, -3.98, 22.93], [0.01, -3.98, 22.77], [-0.03, -2.01, 23.89], [-1.65, -4.93, 24.0], [-1.47, -2.81, 25.88], [5.04, -15.0, 6.89], [3.48, -15.89, 8.83], [6.82, -15.95, 8.72], [6.9, -13.92, 9.83], [5.15, -16.92, 9.97], [5.19, -14.9, 11.1], [8.57, -14.94, 11.05], [6.89, -15.91, 13.15], [3.45, -15.91, 13.15], [5.17, -16.91, 15.25], [6.89, -13.92, 15.25], [3.45, -17.9, 16.39], [5.17, -14.92, 16.39], [6.89, -15.91, 17.52], [3.45, -15.91, 17.52], [6.89, -13.92, 19.62], [5.17, -16.91, 19.62], [5.15, -14.93, 21.62], [3.47, -17.88, 21.66], [3.43, -15.93, 22.9], [6.9, -15.9, 22.78], [6.84, -13.95, 23.91], [-3.39, -1.96, 23.99], [5.07, -14.97, 25.88], [-0.57, -8.2, 46.87], [4.12, -8.83, 46.87], [2.47, -6.44, 46.62], [1.07, -10.58, 46.62], [1.77, -8.51, 45.16], [0.33, -6.02, 45.15], [-0.23, -8.01, 44.9], [3.77, -9.02, 44.9], [-0.81, -10.0, 44.59], [-2.25, -7.52, 44.58], [1.19, -10.5, 42.89], [2.35, -6.52, 42.89], [3.4, -9.22, 42.9], [0.14, -7.81, 42.9], [-0.81, -10.0, 41.21], [-2.25, -7.52, 41.21], [3.78, -9.01, 40.91], [-0.23, -8.01, 40.91], [1.78, -8.51, 40.66], [0.34, -6.03, 40.66], [1.12, -10.56, 39.14], [2.43, -6.47, 39.14], [4.09, -8.84, 38.9], [-0.54, -8.18, 38.91], [2.04, -6.69, 36.77], [1.51, -10.33, 36.77], [-0.15, -7.96, 36.54], [3.7, -9.06, 36.54], [-0.81, -10.01, 35.02], [-2.24, -7.52, 35.01], [2.36, -6.52, 34.77], [1.19, -10.5, 34.77], [1.78, -8.51, 34.47], [0.34, -6.02, 34.47], [3.8, -9.04, 32.85], [-0.22, -8.04, 32.85], [0.8, -10.68, 32.75], [2.71, -6.28, 32.75], [1.94, -8.55, 31.05], [0.28, -6.19, 31.06], [1.18, -10.49, 30.76], [2.34, -6.5, 30.77], [-0.77, -9.84, 30.48], [-2.41, -7.47, 30.49], [3.61, -8.95, 29.1], [-0.19, -7.84, 29.12], [1.58, -10.37, 28.76], [2.03, -6.79, 28.77], [2.3, -13.17, 46.87], [6.99, -13.81, 46.87], [5.34, -11.41, 46.62], [3.94, -15.55, 46.62], [4.65, -13.48, 45.16], [3.2, -11.0, 45.15], [2.65, -12.98, 44.9], [6.64, -13.99, 44.9], [2.06, -14.98, 44.59], [0.62, -12.49, 44.58], [4.06, -15.48, 42.89], [5.22, -11.49, 42.89], [6.27, -14.19, 42.9], [3.02, -12.78, 42.9], [2.07, -14.98, 41.21], [0.63, -12.49, 41.21], [6.65, -13.98, 40.91], [2.64, -12.99, 40.91], [4.65, -13.48, 40.66], [3.21, -11.0, 40.66], [3.99, -15.53, 39.14], [5.31, -11.44, 39.14], [6.96, -13.81, 38.9], [2.33, -13.16, 38.91], [4.92, -11.66, 36.77], [4.38, -15.31, 36.77], [2.72, -12.94, 36.54], [6.57, -14.03, 36.54], [2.06, -14.98, 35.02], [0.63, -12.49, 35.01], [5.23, -11.49, 34.77], [4.06, -15.48, 34.77], [4.65, -13.48, 34.47], [3.21, -11.0, 34.47], [6.67, -14.01, 32.85], [2.65, -13.02, 32.85], [3.67, -15.65, 32.76], [5.57, -11.25, 32.75], [4.82, -13.53, 31.05], [3.15, -11.17, 31.05], [4.05, -15.46, 30.77], [5.21, -11.47, 30.77], [2.1, -14.81, 30.48], [0.45, -12.44, 30.48], [6.48, -13.93, 29.11], [2.67, -12.81, 29.12], [4.44, -15.36, 28.77], [4.92, -11.77, 28.77], [-3.44, -3.23, 46.87], [1.25, -3.86, 46.87], [-0.4, -1.46, 46.62], [-1.8, -5.6, 46.62], [-1.1, -3.54, 45.16], [6.07, -15.97, 45.15], [-3.1, -3.03, 44.9], [0.9, -4.04, 44.9], [-3.68, -5.03, 44.59], [3.49, -17.47, 44.58], [-1.68, -5.53, 42.89], [-0.52, -1.54, 42.89], [0.53, -4.25, 42.9], [-2.73, -2.83, 42.9], [-3.68, -5.03, 41.21], [3.5, -17.47, 41.21], [0.91, -4.04, 40.91], [-3.1, -3.04, 40.91], [-1.1, -3.54, 40.66], [6.08, -15.97, 40.66], [-1.75, -5.58, 39.14], [-0.44, -1.5, 39.14], [1.22, -3.86, 38.9], [-3.41, -3.21, 38.91], [-0.83, -1.72, 36.77], [-1.37, -5.36, 36.77], [-3.02, -2.99, 36.54], [0.83, -4.09, 36.54], [-3.68, -5.03, 35.02], [3.5, -17.46, 35.01], [-0.52, -1.55, 34.77], [-1.68, -5.53, 34.77], [-1.1, -3.54, 34.47], [6.08, -15.97, 34.47], [0.93, -4.06, 32.85], [-3.09, -3.07, 32.85], [-2.07, -5.7, 32.75], [-0.17, -1.31, 32.76], [-0.93, -3.58, 31.05], [6.03, -16.14, 31.06], [-1.69, -5.51, 30.76], [-0.53, -1.53, 30.77], [-3.65, -4.87, 30.48], [3.33, -17.41, 30.5], [0.74, -3.98, 29.11], [-3.07, -2.87, 29.13], [-1.28, -5.4, 28.76], [-0.83, -1.81, 28.77]], "relaxed_positions_A": [[3.32, -12.01, 6.89], [1.76, -12.9, 8.83], [5.1, -12.97, 8.72], [5.17, -10.94, 9.83], [3.43, -13.93, 9.97], [3.47, -11.92, 11.1], [6.85, -11.96, 11.05], [5.17, -12.93, 13.15], [1.72, -12.93, 13.15], [3.45, -13.92, 15.25], [5.17, -10.94, 15.25], [1.72, -14.92, 16.39], [3.45, -11.94, 16.39], [5.17, -12.93, 17.52], [1.72, -12.93, 17.52], [5.17, -10.94, 19.62], [3.45, -13.92, 19.62], [3.42, -11.95, 21.69], [1.76, -14.91, 21.75], [1.72, -12.93, 22.94], [5.19, -12.93, 22.79], [5.13, -10.96, 23.9], [3.51, -13.88, 24.03], [3.72, -11.78, 25.81], [1.59, -9.03, 6.89], [0.04, -9.92, 8.83], [3.38, -9.98, 8.72], [3.45, -7.95, 9.83], [1.71, -10.95, 9.97], [1.74, -8.94, 11.1], [5.13, -8.97, 11.05], [3.45, -9.95, 13.15], [0.0, -9.95, 13.15], [1.72, -10.94, 15.25], [3.45, -7.96, 15.25], [0.0, -11.94, 16.39], [1.72, -8.95, 16.39], [3.45, -9.95, 17.52], [0.0, -9.95, 17.52], [3.45, -7.96, 19.62], [1.72, -10.94, 19.62], [1.69, -8.96, 21.7], [0.03, -11.9, 21.74], [-0.02, -9.96, 22.93], [3.46, -9.93, 22.78], [3.4, -8.0, 23.94], [1.8, -10.91, 24.03], [1.76, -8.94, 25.82], [-0.13, -6.04, 6.89], [-1.68, -6.94, 8.83], [1.66, -7.0, 8.72], [1.73, -4.97, 9.83], [-0.02, -7.96, 9.97], [0.02, -5.95, 11.1], [3.41, -5.99, 11.05], [1.72, -6.96, 13.15], [-1.72, -6.96, 13.15], [0.0, -7.96, 15.25], [1.72, -4.97, 15.25], [-1.72, -8.95, 16.39], [0.0, -5.97, 16.39], [1.72, -6.96, 17.52], [-1.72, -6.96, 17.52], [1.72, -4.97, 19.62], [0.0, -7.96, 19.62], [-0.02, -5.99, 21.7], [-1.69, -8.94, 21.76], [-1.74, -6.97, 22.94], [1.74, -6.96, 22.81], [1.67, -4.99, 23.93], [0.06, -7.92, 24.05], [0.09, -5.91, 25.81], [-1.85, -3.06, 6.89], [-3.41, -3.95, 8.83], [-0.07, -4.01, 8.72], [0.0, -1.98, 9.83], [-1.74, -4.98, 9.97], [-1.7, -2.97, 11.1], [1.68, -3.0, 11.05], [0.0, -3.98, 13.15], [-3.45, -3.98, 13.15], [-1.72, -4.97, 15.25], [0.0, -1.99, 15.25], [-3.45, -5.97, 16.39], [-1.72, -2.98, 16.39], [0.0, -3.98, 17.52], [-3.45, -3.98, 17.52], [0.0, -1.99, 19.62], [-1.72, -4.97, 19.62], [-1.75, -2.99, 21.69], [-3.4, -5.95, 21.74], [-3.45, -3.98, 22.94], [0.02, -3.97, 22.78], [-0.03, -2.01, 23.91], [-1.65, -4.93, 24.03], [-1.49, -2.84, 25.81], [5.04, -15.0, 6.89], [3.48, -15.89, 8.83], [6.82, -15.95, 8.72], [6.9, -13.92, 9.83], [5.15, -16.92, 9.97], [5.19, -14.9, 11.1], [8.57, -14.94, 11.05], [6.89, -15.91, 13.15], [3.45, -15.91, 13.15], [5.17, -16.91, 15.25], [6.89, -13.92, 15.25], [3.45, -17.9, 16.39], [5.17, -14.92, 16.39], [6.89, -15.91, 17.52], [3.45, -15.91, 17.52], [6.89, -13.92, 19.62], [5.17, -16.91, 19.62], [5.14, -14.94, 21.7], [3.48, -17.88, 21.75], [3.42, -15.93, 22.92], [6.9, -15.9, 22.79], [6.84, -13.95, 23.95], [-3.38, -1.96, 24.04], [5.12, -14.94, 25.81], [-0.57, -8.22, 46.84], [4.12, -8.85, 46.84], [2.47, -6.45, 46.59], [1.07, -10.6, 46.59], [1.77, -8.53, 45.13], [0.33, -6.04, 45.12], [-0.22, -8.03, 44.87], [3.77, -9.03, 44.87], [-0.81, -10.02, 44.56], [-2.25, -7.54, 44.55], [1.19, -10.52, 42.86], [2.35, -6.54, 42.86], [3.4, -9.24, 42.87], [0.15, -7.82, 42.87], [-0.81, -10.02, 41.18], [-2.24, -7.54, 41.18], [3.78, -9.03, 40.88], [-0.23, -8.03, 40.88], [1.78, -8.53, 40.63], [0.34, -6.04, 40.63], [1.12, -10.57, 39.11], [2.43, -6.49, 39.11], [4.09, -8.85, 38.87], [-0.54, -8.2, 38.87], [2.05, -6.71, 36.74], [1.51, -10.35, 36.74], [-0.15, -7.98, 36.51], [3.7, -9.08, 36.51], [-0.81, -10.02, 34.99], [-2.24, -7.54, 34.98], [2.36, -6.54, 34.74], [1.19, -10.52, 34.74], [1.78, -8.53, 34.44], [0.34, -6.04, 34.44], [3.82, -9.07, 32.77], [-0.21, -8.08, 32.77], [0.8, -10.68, 32.74], [2.69, -6.28, 32.74], [2.0, -8.57, 31.06], [0.26, -6.26, 31.06], [1.18, -10.48, 30.74], [2.33, -6.51, 30.74], [-0.75, -9.75, 30.49], [-2.51, -7.45, 30.49], [3.59, -8.91, 28.99], [-0.23, -7.81, 29.0], [1.6, -10.39, 28.77], [2.04, -6.83, 28.77], [2.3, -13.19, 46.84], [6.99, -13.82, 46.84], [5.34, -11.43, 46.59], [3.94, -15.57, 46.59], [4.65, -13.5, 45.13], [3.2, -11.02, 45.12], [2.65, -13.0, 44.87], [6.64, -14.01, 44.87], [2.06, -15.0, 44.56], [0.62, -12.51, 44.55], [4.06, -15.49, 42.86], [5.23, -11.51, 42.86], [6.28, -14.21, 42.87], [3.02, -12.8, 42.87], [2.07, -15.0, 41.18], [0.63, -12.51, 41.18], [6.65, -14.0, 40.88], [2.64, -13.0, 40.88], [4.65, -13.5, 40.63], [3.21, -11.02, 40.63], [3.99, -15.55, 39.11], [5.31, -11.46, 39.11], [6.96, -13.83, 38.87], [2.33, -13.18, 38.87], [4.92, -11.68, 36.74], [4.38, -15.33, 36.74], [2.72, -12.96, 36.51], [6.57, -14.05, 36.51], [2.06, -15.0, 34.99], [0.63, -12.51, 34.98], [5.23, -11.51, 34.74], [4.07, -15.5, 34.74], [4.65, -13.5, 34.44], [3.21, -11.02, 34.44], [6.69, -14.05, 32.77], [2.66, -13.05, 32.77], [3.67, -15.65, 32.74], [5.56, -11.25, 32.74], [4.87, -13.55, 31.06], [3.13, -11.23, 31.06], [4.05, -15.46, 30.74], [5.2, -11.48, 30.74], [2.12, -14.72, 30.49], [0.36, -12.42, 30.49], [6.46, -13.89, 28.99], [2.64, -12.78, 29.0], [4.46, -15.37, 28.77], [4.92, -11.8, 28.77], [-3.44, -3.24, 46.84], [1.25, -3.88, 46.84], [-0.4, -1.48, 46.59], [-1.8, -5.62, 46.59], [-1.1, -3.55, 45.13], [6.08, -15.99, 45.12], [-3.1, -3.05, 44.87], [0.9, -4.06, 44.87], [-3.68, -5.05, 44.56], [3.49, -17.49, 44.55], [-1.68, -5.55, 42.86], [-0.52, -1.56, 42.86], [0.53, -4.27, 42.87], [-2.73, -2.85, 42.87], [-3.68, -5.05, 41.18], [3.5, -17.48, 41.18], [0.91, -4.06, 40.88], [-3.1, -3.06, 40.88], [-1.1, -3.56, 40.63], [6.08, -15.99, 40.63], [-1.75, -5.6, 39.11], [-0.44, -1.52, 39.11], [1.22, -3.88, 38.87], [-3.41, -3.23, 38.87], [-0.83, -1.74, 36.74], [-1.37, -5.38, 36.74], [-3.02, -3.01, 36.51], [0.83, -4.11, 36.51], [-3.68, -5.05, 34.99], [3.5, -17.48, 34.98], [-0.52, -1.57, 34.74], [-1.68, -5.55, 34.74], [-1.1, -3.56, 34.44], [6.08, -15.99, 34.44], [0.95, -4.1, 32.76], [-3.08, -3.11, 32.77], [-2.07, -5.7, 32.74], [-0.18, -1.31, 32.74], [-0.87, -3.6, 31.06], [6.0, -16.21, 31.06], [-1.69, -5.51, 30.74], [-0.54, -1.53, 30.74], [-3.62, -4.78, 30.49], [3.23, -17.39, 30.5], [0.72, -3.94, 28.99], [-3.11, -2.84, 29.0], [-1.27, -5.43, 28.77], [-0.83, -1.85, 28.77]], "largest_force_eV_per_A": 0.023}, "notes_on_the_results": {"warnings": ["Alone, the slab of RbHoO₂ has states deep in its gap, as a face that isn't fully reconstructed does. Its bare levels, the dipole and the work may therefore be far from a real surface's, and so may the line-up where the crystals hardly bond."]}, "run_times": ["structure search with the learned potential PET-MAD and D3 (264 atoms): 813 s on 16 vCPUs (AMD EPYC).", "r²SCAN+rVV10 potentials and edges of a bulk crystal in our DFT code, 2 runs (4 to 24 atoms): 5 to 11 s each on 16 vCPUs (AMD EPYC).", "HSE06 band edges of a bulk crystal in our DFT code (4 atoms): 18 s on 16 vCPUs (AMD EPYC).", "HSE06 band edges of a bulk crystal in our DFT code (24 atoms): 8 s on 60 vCPUs (AMD EPYC).", "r²SCAN+rVV10 relaxation of a slab in our DFT code (264 atoms): 1,015 s on 60 vCPUs (AMD EPYC).", "r²SCAN+rVV10 single point of a slab in our DFT code (264 atoms): 285 s on 60 vCPUs (Intel Xeon).", "r²SCAN+rVV10 relaxation of a slab in our DFT code, 2 runs (120 to 144 atoms): 97 to 340 s each on 16 vCPUs (AMD EPYC).", "r²SCAN+rVV10 single point of a slab in our DFT code, 2 runs (120 to 144 atoms): 106 to 180 s each on 16 vCPUs (AMD EPYC)."]}